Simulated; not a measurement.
{"series": "Selective deposition: ZrCl₄ [zirconium tetrachloride] on a layer of SiMe₃(NMe₂) [(dimethylamino)trimethylsilane] on each surface", "what_changes": "the surface", "about": "These values are gathered from the members' own records, and the series may have further members that aren't given here. A pair of members is compared in the methods that have both. The methods disagree on it if two put it in opposite orders, each by more than any stated margin, and it's otherwise too close to tell if one is within that margin. Signs are counted likewise. A percentage is null where the mean size is within the margin. Agreement between methods doesn't show that they're right.", "quantities": [{"quantity": "the whole precursor's adsorption energy on the full layer, in eV", "methods_and_checks": ["Plane-wave PAW DFT on slabs in the DFT code. Learned potentials proposed the structures, r²SCAN+rVV10 converged them, and any other method is a single point on those. Energies have no zero-point terms. Each member has the fastest of its searched reactions, by transition-state theory at 250 °C and 10 Pa, so the sort can change along the series. A product can fall back until its by-product leaves, or until a further step uses it up, which is assumed to take a second. An H atom that splits off an arriving molecule on a metal is assumed not to return. The layer is one packing in a small periodic cell, on an ideal slab, and a missing molecule repeats in every cell. A real layer has a range of gaps, and boundaries and dirt, and can spread aside to make room. A co-reactant can also change it, as by hydrolysing a silane's remaining ligands. So these numbers don't say whether a real film grows. No barrier in a layer has been checked against a measurement. Forty cases on layers were searched again, from another seed and with twice the effort. In r²SCAN+rVV10, 76 bound states moved by 0.06 eV on average (5% of the binding), and three were lower by 0.2 to 0.9 eV. 126 reactions' tops moved by 0.15 eV (13% of their mean distance from the gas's level): 12 were lower by 0.2 to 1.3 eV, and 14 higher by 0.2 to 1.0. So the fastest rate at 250 °C moved over a hundredfold on 17 of 75 faces. Both searches share their potentials and their rules for sites, and can miss the same path. These are calculated steps on ideal slabs, and no forecast of whether or where a film grows, even where the methods agree. A rule that we built on such steps called 22 of 50 published cases of selective deposition rightly (44%), where always saying “no selectivity” gets 25."], "members": [{"member": "amorphous HfO₂ with 6.7 OH per nm²", "r²SCAN+rVV10": -1.22, "rev-vdW-DF2": -0.78, "optB88-vdW": -1.12, "HSE06-D3(BJ)": -1.48, "ωB97M-V": -1.55}, {"member": "amorphous SiO₂ with 4.1 OH per nm²", "r²SCAN+rVV10": -0.56, "rev-vdW-DF2": -0.43, "optB88-vdW": -0.69, "HSE06-D3(BJ)": -0.7, "ωB97M-V": -0.65}, {"member": "bare W(110)", "r²SCAN+rVV10": -1.77, "rev-vdW-DF2": -1.46, "optB88-vdW": -1.54}], "agreement": {"margin": 0.1, "all methods": {"on_each_member's_sign": {"agree": 3, "disagree": 0}, "on_each_pair's_order": {"agree": 3, "disagree": 0}}, "rev-vdW-DF2 against r²SCAN+rVV10": {"on_each_member's_sign": {"agree": 3, "disagree": 0}, "on_each_pair's_order": {"agree": 3, "disagree": 0}, "mean_difference": 0.293, "mean_absolute_difference_as_percent_of_the_mean_size": 24.8, "mean_absolute_difference_in_changes_between_members_as_percent_of_their_mean_size": 25.6}, "optB88-vdW against r²SCAN+rVV10": {"on_each_member's_sign": {"agree": 3, "disagree": 0}, "on_each_pair's_order": {"agree": 3, "disagree": 0}, "mean_difference": 0.0667, "mean_absolute_difference_as_percent_of_the_mean_size": 13.0, "mean_absolute_difference_in_changes_between_members_as_percent_of_their_mean_size": 29.8}, "HSE06-D3(BJ) against r²SCAN+rVV10": {"on_each_member's_sign": {"agree": 2, "disagree": 0}, "on_each_pair's_order": {"agree": 1, "disagree": 0}, "mean_difference": -0.2, "mean_absolute_difference_as_percent_of_the_mean_size": 22.5, "mean_absolute_difference_in_changes_between_members_as_percent_of_their_mean_size": 18.2}, "ωB97M-V against r²SCAN+rVV10": {"on_each_member's_sign": {"agree": 2, "disagree": 0}, "on_each_pair's_order": {"agree": 1, "disagree": 0}, "mean_difference": -0.21, "mean_absolute_difference_as_percent_of_the_mean_size": 23.6, "mean_absolute_difference_in_changes_between_members_as_percent_of_their_mean_size": 36.4}}}, {"quantity": "the energy of the fastest reaction's top on the full layer, from the reactants, in eV", "methods_and_checks": ["Plane-wave PAW DFT on slabs in the DFT code. Learned potentials proposed the structures, r²SCAN+rVV10 converged them, and any other method is a single point on those. Energies have no zero-point terms. Each member has the fastest of its searched reactions, by transition-state theory at 250 °C and 10 Pa, so the sort can change along the series. A product can fall back until its by-product leaves, or until a further step uses it up, which is assumed to take a second. An H atom that splits off an arriving molecule on a metal is assumed not to return. The layer is one packing in a small periodic cell, on an ideal slab, and a missing molecule repeats in every cell. A real layer has a range of gaps, and boundaries and dirt, and can spread aside to make room. A co-reactant can also change it, as by hydrolysing a silane's remaining ligands. So these numbers don't say whether a real film grows. No barrier in a layer has been checked against a measurement. Forty cases on layers were searched again, from another seed and with twice the effort. In r²SCAN+rVV10, 76 bound states moved by 0.06 eV on average (5% of the binding), and three were lower by 0.2 to 0.9 eV. 126 reactions' tops moved by 0.15 eV (13% of their mean distance from the gas's level): 12 were lower by 0.2 to 1.3 eV, and 14 higher by 0.2 to 1.0. So the fastest rate at 250 °C moved over a hundredfold on 17 of 75 faces. Both searches share their potentials and their rules for sites, and can miss the same path. These are calculated steps on ideal slabs, and no forecast of whether or where a film grows, even where the methods agree. A rule that we built on such steps called 22 of 50 published cases of selective deposition rightly (44%), where always saying “no selectivity” gets 25."], "members": [{"member": "amorphous HfO₂ with 6.7 OH per nm²", "note": "O–H* + ZrCl₄ → O–ZrCl₃* + HCl.", "r²SCAN+rVV10": -0.31, "rev-vdW-DF2": 0.03, "optB88-vdW": -0.3, "HSE06-D3(BJ)": -0.52, "ωB97M-V": -0.53}, {"member": "amorphous SiO₂ with 4.1 OH per nm²", "note": "O–H* + ZrCl₄ → O–ZrCl₃* + HCl.", "r²SCAN+rVV10": 0.63, "rev-vdW-DF2": 0.85, "optB88-vdW": 0.57, "HSE06-D3(BJ)": 0.64, "ωB97M-V": 0.42}, {"member": "bare W(110)", "note": "ZrCl₄ → ZrCl₃* + Cl*. Somewhere on its path inhibitors have moved across the face, with no barrier calculated for that.", "r²SCAN+rVV10": -1.53, "rev-vdW-DF2": -1.23, "optB88-vdW": -1.32}], "agreement": {"margin": 0.1, "all methods": {"on_each_member's_sign": {"agree": 2, "disagree": 0, "too_close_to_tell": 1}, "on_each_pair's_order": {"agree": 3, "disagree": 0}}, "rev-vdW-DF2 against r²SCAN+rVV10": {"on_each_member's_sign": {"agree": 2, "disagree": 0, "too_close_to_tell": 1}, "on_each_pair's_order": {"agree": 3, "disagree": 0}, "mean_difference": 0.287, "mean_absolute_difference_as_percent_of_the_mean_size": 34.8, "mean_absolute_difference_in_changes_between_members_as_percent_of_their_mean_size": 5.6}, "optB88-vdW against r²SCAN+rVV10": {"on_each_member's_sign": {"agree": 3, "disagree": 0}, "on_each_pair's_order": {"agree": 3, "disagree": 0}, "mean_difference": 0.0533, "mean_absolute_difference_as_percent_of_the_mean_size": 11.3, "mean_absolute_difference_in_changes_between_members_as_percent_of_their_mean_size": 12.5}, "HSE06-D3(BJ) against r²SCAN+rVV10": {"on_each_member's_sign": {"agree": 2, "disagree": 0}, "on_each_pair's_order": {"agree": 1, "disagree": 0}, "mean_difference": -0.1, "mean_absolute_difference_as_percent_of_the_mean_size": 23.4, "mean_absolute_difference_in_changes_between_members_as_percent_of_their_mean_size": 23.4}, "ωB97M-V against r²SCAN+rVV10": {"on_each_member's_sign": {"agree": 2, "disagree": 0}, "on_each_pair's_order": {"agree": 1, "disagree": 0}, "mean_difference": -0.215, "mean_absolute_difference_as_percent_of_the_mean_size": 45.7, "mean_absolute_difference_in_changes_between_members_as_percent_of_their_mean_size": 1.1}}}, {"quantity": "the whole precursor's adsorption energy on the layer with one molecule missing, in eV", "methods_and_checks": ["Plane-wave PAW DFT on slabs in the DFT code. Learned potentials proposed the structures, r²SCAN+rVV10 converged them, and any other method is a single point on those. Energies have no zero-point terms. Each member has the fastest of its searched reactions, by transition-state theory at 250 °C and 10 Pa, so the sort can change along the series. A product can fall back until its by-product leaves, or until a further step uses it up, which is assumed to take a second. An H atom that splits off an arriving molecule on a metal is assumed not to return. The layer is one packing in a small periodic cell, on an ideal slab, and a missing molecule repeats in every cell. A real layer has a range of gaps, and boundaries and dirt, and can spread aside to make room. A co-reactant can also change it, as by hydrolysing a silane's remaining ligands. So these numbers don't say whether a real film grows. No barrier in a layer has been checked against a measurement. Forty cases on layers were searched again, from another seed and with twice the effort. In r²SCAN+rVV10, 76 bound states moved by 0.06 eV on average (5% of the binding), and three were lower by 0.2 to 0.9 eV. 126 reactions' tops moved by 0.15 eV (13% of their mean distance from the gas's level): 12 were lower by 0.2 to 1.3 eV, and 14 higher by 0.2 to 1.0. So the fastest rate at 250 °C moved over a hundredfold on 17 of 75 faces. Both searches share their potentials and their rules for sites, and can miss the same path. These are calculated steps on ideal slabs, and no forecast of whether or where a film grows, even where the methods agree. A rule that we built on such steps called 22 of 50 published cases of selective deposition rightly (44%), where always saying “no selectivity” gets 25."], "members": [{"member": "amorphous HfO₂ with 6.7 OH per nm²", "r²SCAN+rVV10": -2.24, "rev-vdW-DF2": -1.8, "optB88-vdW": -2.1, "HSE06-D3(BJ)": -2.46, "ωB97M-V": -2.44}, {"member": "amorphous SiO₂ with 4.1 OH per nm²", "r²SCAN+rVV10": -0.93, "rev-vdW-DF2": -0.71, "optB88-vdW": -0.99, "HSE06-D3(BJ)": -0.98, "ωB97M-V": -1.06}, {"member": "bare W(110)", "r²SCAN+rVV10": -3.92, "rev-vdW-DF2": -3.55, "optB88-vdW": -3.62}], "agreement": {"margin": 0.1, "all methods": {"on_each_member's_sign": {"agree": 3, "disagree": 0}, "on_each_pair's_order": {"agree": 3, "disagree": 0}}, "rev-vdW-DF2 against r²SCAN+rVV10": {"on_each_member's_sign": {"agree": 3, "disagree": 0}, "on_each_pair's_order": {"agree": 3, "disagree": 0}, "mean_difference": 0.343, "mean_absolute_difference_as_percent_of_the_mean_size": 14.5, "mean_absolute_difference_in_changes_between_members_as_percent_of_their_mean_size": 7.4}, "optB88-vdW against r²SCAN+rVV10": {"on_each_member's_sign": {"agree": 3, "disagree": 0}, "on_each_pair's_order": {"agree": 3, "disagree": 0}, "mean_difference": 0.127, "mean_absolute_difference_as_percent_of_the_mean_size": 7.1, "mean_absolute_difference_in_changes_between_members_as_percent_of_their_mean_size": 12.0}, "HSE06-D3(BJ) against r²SCAN+rVV10": {"on_each_member's_sign": {"agree": 2, "disagree": 0}, "on_each_pair's_order": {"agree": 1, "disagree": 0}, "mean_difference": -0.135, "mean_absolute_difference_as_percent_of_the_mean_size": 8.5, "mean_absolute_difference_in_changes_between_members_as_percent_of_their_mean_size": 13.0}, "ωB97M-V against r²SCAN+rVV10": {"on_each_member's_sign": {"agree": 2, "disagree": 0}, "on_each_pair's_order": {"agree": 1, "disagree": 0}, "mean_difference": -0.165, "mean_absolute_difference_as_percent_of_the_mean_size": 10.4, "mean_absolute_difference_in_changes_between_members_as_percent_of_their_mean_size": 5.3}}}, {"quantity": "the energy of the fastest reaction's top on the layer with one molecule missing, from the reactants, in eV", "methods_and_checks": ["Plane-wave PAW DFT on slabs in the DFT code. Learned potentials proposed the structures, r²SCAN+rVV10 converged them, and any other method is a single point on those. Energies have no zero-point terms. Each member has the fastest of its searched reactions, by transition-state theory at 250 °C and 10 Pa, so the sort can change along the series. A product can fall back until its by-product leaves, or until a further step uses it up, which is assumed to take a second. An H atom that splits off an arriving molecule on a metal is assumed not to return. The layer is one packing in a small periodic cell, on an ideal slab, and a missing molecule repeats in every cell. A real layer has a range of gaps, and boundaries and dirt, and can spread aside to make room. A co-reactant can also change it, as by hydrolysing a silane's remaining ligands. So these numbers don't say whether a real film grows. No barrier in a layer has been checked against a measurement. Forty cases on layers were searched again, from another seed and with twice the effort. In r²SCAN+rVV10, 76 bound states moved by 0.06 eV on average (5% of the binding), and three were lower by 0.2 to 0.9 eV. 126 reactions' tops moved by 0.15 eV (13% of their mean distance from the gas's level): 12 were lower by 0.2 to 1.3 eV, and 14 higher by 0.2 to 1.0. So the fastest rate at 250 °C moved over a hundredfold on 17 of 75 faces. Both searches share their potentials and their rules for sites, and can miss the same path. These are calculated steps on ideal slabs, and no forecast of whether or where a film grows, even where the methods agree. A rule that we built on such steps called 22 of 50 published cases of selective deposition rightly (44%), where always saying “no selectivity” gets 25."], "members": [{"member": "amorphous HfO₂ with 6.7 OH per nm²", "note": "O–H* + ZrCl₄ → O–ZrCl₃* + HCl. Somewhere on its path other bonds changed too, or an inhibitor was pushed up.", "r²SCAN+rVV10": -1.36, "rev-vdW-DF2": -1.07, "optB88-vdW": -1.31, "HSE06-D3(BJ)": -1.65, "ωB97M-V": -1.39}, {"member": "amorphous SiO₂ with 4.1 OH per nm²", "note": "O–H* + ZrCl₄ → O–ZrCl₃* + HCl.", "r²SCAN+rVV10": -0.24, "rev-vdW-DF2": -0.11, "optB88-vdW": -0.36, "HSE06-D3(BJ)": -0.28, "ωB97M-V": -0.24}, {"member": "bare W(110)", "note": "ZrCl₄ → ZrCl₃* + Cl*.", "r²SCAN+rVV10": -3.56, "rev-vdW-DF2": -3.2, "optB88-vdW": -3.25}], "agreement": {"margin": 0.1, "all methods": {"on_each_member's_sign": {"agree": 3, "disagree": 0}, "on_each_pair's_order": {"agree": 3, "disagree": 0}}, "rev-vdW-DF2 against r²SCAN+rVV10": {"on_each_member's_sign": {"agree": 3, "disagree": 0}, "on_each_pair's_order": {"agree": 3, "disagree": 0}, "mean_difference": 0.26, "mean_absolute_difference_as_percent_of_the_mean_size": 15.1, "mean_absolute_difference_in_changes_between_members_as_percent_of_their_mean_size": 6.9}, "optB88-vdW against r²SCAN+rVV10": {"on_each_member's_sign": {"agree": 3, "disagree": 0}, "on_each_pair's_order": {"agree": 3, "disagree": 0}, "mean_difference": 0.08, "mean_absolute_difference_as_percent_of_the_mean_size": 9.3, "mean_absolute_difference_in_changes_between_members_as_percent_of_their_mean_size": 13.0}, "HSE06-D3(BJ) against r²SCAN+rVV10": {"on_each_member's_sign": {"agree": 2, "disagree": 0}, "on_each_pair's_order": {"agree": 1, "disagree": 0}, "mean_difference": -0.165, "mean_absolute_difference_as_percent_of_the_mean_size": 20.6, "mean_absolute_difference_in_changes_between_members_as_percent_of_their_mean_size": 22.3}, "ωB97M-V against r²SCAN+rVV10": {"on_each_member's_sign": {"agree": 2, "disagree": 0}, "on_each_pair's_order": {"agree": 1, "disagree": 0}, "mean_difference": -0.015, "mean_absolute_difference_as_percent_of_the_mean_size": 1.9, "mean_absolute_difference_in_changes_between_members_as_percent_of_their_mean_size": 2.7}}}]}